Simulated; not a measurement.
{"property": "binding of a point defect to a dislocation", "host": "Mo", "host_structure": "bcc", "dislocation": "⟨100⟩ edge dislocation", "burgers_vector": "⟨100⟩, 3.13 Å long", "line": "⟨011⟩", "glide_plane": "{011}", "defect": "Al in place of Mo", "series": ["Substitutes for Mo, and its vacancy, at the ⟨100⟩ edge dislocation in Mo, by defect", "Al in place of Mo at the dislocations of Mo, by dislocation", "Substitutional Al at the ⟨100⟩ edge dislocation in bcc elements, by host"], "definition": "The defect's energy in the perfect crystal less that at its best place found at the core, each over the same cell without it, so that a positive value means attraction. The defect is defined by the atoms added and removed, and may take any shape.", "cell": "A periodic cell of 588 atoms, 8.9 Å long along the line, has two straight dislocations of opposite sign. Each lies 20 Å from the nearest other, and the cell was strained to cancel its mean normal stresses across the line, which leaves shear stresses of up to 0.5 GPa. One dislocation takes the defect.", "method": "Plane-wave PAW DFT in our DFT code, at 0 K, with no vibrations or spin–orbit coupling. Every run has a cutoff of 330 eV (the middle of its fade, and below the program's default for many elements) and Gaussian smearing of 0.25 eV. PBEsol relaxed the structures, at its own lattice. The values in r²SCAN and RPBE are single points on those, scaled to each one's own volume. Each supercell's energy follows our DFT code's search for lower electronic states, magnetic ones included. The reference is a perfect supercell of 252 atoms with the same length along the line. Forces are under 0.02 eV/Å, with the atoms over 11 Å across the line from the defect held, on a 1×1×2 k-mesh that is shifted by a quarter step. Half-shifted meshes of 2×2×7 and 3×3×7 in the two cells, run from the same moments with no new search, change PBEsol's binding by +0.04 eV, which is added to each method's value. They also decide between places within 0.08 eV.", "search": "At the core the learned potential PET-MAD made 47 relaxations, from unlike sites and from random leaps. DFT relaxed 4 structures: the lowest of those and some sites picked for their strain or bonding. The perfect crystal was searched likewise, with 1 in DFT.", "known_errors": "This kind of calculation narrowly missed its check against measurements. r²SCAN gave 9 of 13 bindings within a factor of 1.5 (median error 18%), while H in Al, N in Fe, O in Ta and Ag in Al were 36 to 70% too weak. Differences between like cases had 13 of 16 signs right, but a median error of 53%, where 50% was allowed. That covers only the hosts Al, Fe, Ni, Cu, Ag, Ta and W. In a test with embedded-atom potentials, this cell bound a vacancy 3% more strongly in W and 0% more strongly in Fe than a cell over twice as wide. In 5 DFT repeats, a line at least half as long again changed the binding by 0.015 eV (3%) on average. In 11 random cases, a search twice as wide and from another seed changed none by over 0.03 eV (3%). On nine bindings in Al, Cu, Mo and W, eight of them in smaller cells, r²SCAN in VASP differed by 0.012 eV (2%) on average, and by at most 0.035 eV (9%). On 27 in Al, Nb and Ta it differed by 0.029 eV (4%) on average, and most for Fe, whose moments differed too: by 0.12 eV (14%) in Ta, and by 0.23 eV in Nb, where our DFT code found no binding. In 58 tests of r²SCAN, PBEsol and RPBE on small cells, these settings gave forces within 0.5% of those at 600 eV with the default cores.", "binding_energy_eV": {"PBEsol": 0.8, "r²SCAN": 0.87, "RPBE": 0.79}, "agreement": "All find attraction. They span 0.08 eV, or 10% of their mean size.", "by_place": {"about": "PBEsol's binding at each unlike place that it relaxed, on the relaxations' mesh, plus the finer meshes' change of the best place's binding. So the other rows can be 0.1 eV off.", "columns": ["x from the core's middle (Å)", "y", "the clean site's volume (% over the crystal's)", "nearest atoms", "binding (eV)"], "rows": [[0.8, -1.4, -6.2, "11 Mo at 2.54–3.03 Å", 0.8], [-0.6, -1.2, 1.6, "11 Mo at 2.59–3.15 Å", 0.63], [0.7, 1.1, 23.7, "9 Mo at 2.61–3.23 Å", 0.11], [3.9, -14.6, -0.3, "14 Mo at 2.73–3.11 Å", 0.0, "between the dislocations"]]}, "structures_in_PBEsol": {"about": "Of the main states. Atoms are given in Å from the guest, with z along the line, and at the core y normal to {011}. The crystal's nearest neighbours are 2.71 Å apart. A Löwdin charge depends on its basis, and suits only a comparison of the two places.", "clean_core": {"atoms_unlike_the_crystal's_by_common_neighbour_analysis_in_4.43_ang_of_line": {"other": 12}}, "at_the_core": {"ang_from_the_core's_middle": 1.6, "side": "the extra half-plane's (compressed)", "clean_site's_Voronoi_volume_percent_over_the_crystal's": -6.2, "nearest_atoms": "11 Mo at 2.54–3.03 Å", "ang_off_its_site": 0.04, "host_atoms_that_moved_over_0.3_bonds": 0, "Lowdin_charge_e": -0.63, "moment_added_to_the_cell_muB": 0.0, "atoms": ["Al 0.00 0.00 0.00", "Mo 0.63 2.46 0.00", "Mo -1.48 -2.07 0.00", "Mo 1.52 -2.10 0.00", "Mo -1.34 0.27 2.21", "Mo -1.34 0.27 -2.21", "Mo 1.36 0.19 -2.22", "Mo 1.36 0.19 2.22", "Mo -2.68 0.44 0.00", "Mo 2.73 0.33 0.00", "Mo 0.02 -2.10 -2.19", "Mo 0.02 -2.10 2.19"]}, "in_the_perfect_crystal": {"nearest_atoms": "14 Mo at 2.74–3.09 Å", "ang_off_its_site": 0.0, "host_atoms_that_moved_over_0.3_bonds": 0, "Lowdin_charge_e": -0.6, "moment_added_to_the_cell_muB": 0.0, "atoms": ["Al 0.00 0.00 0.00", "Mo 1.58 2.24 0.00", "Mo -1.58 -2.24 0.00", "Mo -1.58 0.00 -2.24", "Mo 1.58 0.00 2.24", "Mo 1.58 0.00 -2.24", "Mo -1.58 0.00 2.24", "Mo -1.58 2.24 0.00", "Mo 1.58 -2.24 0.00", "Mo 0.00 -2.19 -2.18", "Mo 0.00 2.19 2.19", "Mo 0.00 2.19 -2.19", "Mo 3.09 0.00 0.00", "Mo 0.00 -2.19 2.19", "Mo -3.09 0.00 0.00"]}}, "run_times": ["PBEsol relaxation of the host alone in the dipole's cell, with a search for lower electronic states, in our DFT code (588 atoms): 166 s on one H200.", "a search of a defect's sites and shapes, with the learned potential PET-MAD, 2 runs (252 to 588 atoms): 67 to 132 s each on 16 vCPUs (AMD EPYC).", "PBEsol relaxation of the defect in the dipole's cell, with a search for lower electronic states, in our DFT code, 4 runs (588 atoms): 158 to 182 s each on one H100.", "PBEsol single point of the host alone in the dipole's cell, on a finer mesh, in our DFT code (588 atoms): 70 s on one H200.", "PBEsol single point of the defect in the dipole's cell, on a finer mesh, in our DFT code (588 atoms): 76 s on one H100.", "r²SCAN single point of the defect in the dipole's cell, with a search for lower electronic states, in our DFT code (588 atoms): 254 s on one H100.", "r²SCAN single point of the host alone in the dipole's cell, with a search for lower electronic states, in our DFT code (588 atoms): 254 s on one H200.", "RPBE single point of the defect in the dipole's cell, with a search for lower electronic states, in our DFT code (588 atoms): 138 s on one H100.", "RPBE single point of the host alone in the dipole's cell, with a search for lower electronic states, in our DFT code (588 atoms): 136 s on one H200.", "PBEsol relaxation of the host alone in the perfect supercell, with a search for lower electronic states, in our DFT code (252 atoms): 1,207 s on 16 vCPUs (AMD EPYC).", "PBEsol relaxation of the defect in the perfect supercell, with a search for lower electronic states, in our DFT code (252 atoms): 3,236 s on 16 vCPUs (Intel Xeon).", "PBEsol single point of the host alone in the perfect supercell, on a finer mesh, in our DFT code (252 atoms): 23 s on one H200.", "PBEsol single point of the defect in the perfect supercell, on a finer mesh, in our DFT code (252 atoms): 26 s on one H100.", "r²SCAN single point of the defect in the perfect supercell, with a search for lower electronic states, in our DFT code (252 atoms): 53 s on one H100.", "r²SCAN single point of the host alone in the perfect supercell, with a search for lower electronic states, in our DFT code (252 atoms): 2,073 s on 16 vCPUs (AMD EPYC).", "RPBE single point of the defect in the perfect supercell, with a search for lower electronic states, in our DFT code (252 atoms): 32 s on one H100.", "RPBE single point of the host alone in the perfect supercell, with a search for lower electronic states, in our DFT code (252 atoms): 1,298 s on 16 vCPUs (AMD EPYC)."]}